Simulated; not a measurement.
{"title": "Ordered monolayers of R–COOH (R = dodecyl) on bare GaN(10-10)", "method": "Plane-wave PAW DFT in VASP 6.6.1, at 0 K with no vibrations. rev-vdW-DF2 relaxed the structures, and r²SCAN+rVV10, optB88-vdW and BEEF-vdW are single points on those. The three vdW-DFs use VASP's recommended PAW datasets at 500 eV, and r²SCAN+rVV10 harder ones at 600 eV. The single points have real-space projectors, a dipole correction and on a metal a finer mesh of k-points than the relaxations. Smearing is Gaussian, of 0.15 eV on a metal and otherwise 0.03, and energies are extrapolated to none. At each density, rigid molecules with extended chains were packed from random starts, the learned potential PET-MAD-S with D3 relaxed and varied the best of those, and DFT relaxed the lowest few. The free molecule is the lowest of up to four conformers, with its chain extended. A second search on the potential began from the lowest arrangements of the heads and their protons that it had found with ethyl tails.", "known_errors": "This kind of calculation missed our marks against measured monolayers, each of which was compared at its measured density, or else at the one with the lowest energy per molecule. For 33 layers the change of work function was off by 0.5 to 0.6 eV (69 to 87%, by the functional), mostly too negative, which is about as poor as guessing one value. Only 8 of those were measured from a clean face, and there rev-vdW-DF2 was off by 0.4 eV (56%). The tilts of 22 were off by 23° (109%), mostly too large. The thicknesses of 13 were off by 18%, and the densities of 18 by 19%, both mostly too small. The energies are unchecked. A second, harder search of 55 random layers found a packing over 0.1 eV lower for 3 of them, by up to 0.3 eV (16%). It moved their changes of work function, which depend strongly on the packing, by about 0.14 eV (12%) on average, and by up to 1.6 eV. Finer k-points moved 16 layers' energies by at most 0.02 eV (0.3% on average). The layer is a perfect crystal with at most three molecules in its cell, on a flat face. So small a cell can space the heads unevenly, which overstates a layer's crowding. A real layer has disordered chains, domains and pinholes, and may rebuild the face, as thiolates do on Cu, Ag and Au by binding adatoms. The search started from the stated form of the head, with acidic protons free to move, so another form may be lower. No barrier to forming the layer, or to its falling apart, was calculated. The energies leave out the entropy that a gas loses on binding, and any solvent, so they don't by themselves say which density forms. ", "face": {"name": "bare GaN(10-10)", "made": "The slab was cut from the bulk crystal, with 4 bilayers and a bare, relaxed back. The lowest 2 are held. It keeps the lattice constants of r²SCAN+rVV10, and was relaxed again in each layer's own cell."}, "molecule": {"formula": "C₁₃H₂₆O₂", "smiles": "OC(=O)CCCCCCCCCCCC", "R": "dodecyl"}, "equation": "R–COOH → RCOO* + H*", "notation": "* marks what is on the face, and a negative energy is downhill from the clean face and the gas. The H* is on one of the face's anions. A tilt is from the face's normal, and the thickness runs from the clean face's highest atom to each molecule's highest, both other than H, and is averaged over the cell's molecules. The change of work function is that of the vacuum level over the face, against that under the slab. It leaves out band bending.", "layers": [{"molecules_per_nm²": 4.06, "area_per_molecule_Å²": 24.7, "molecules_in_the_cell": 2, "k_points": "2×3", "energy_of_the_equation_per_molecule_eV": {"rev-vdW-DF2": -3.95, "r²SCAN+rVV10": -4.21, "optB88-vdW": -4.49, "BEEF-vdW": -3.58}, "energy_per_area_in_rev-vdW-DF2_eV_per_nm²": -16.0, "change_of_work_function_eV": {"rev-vdW-DF2": -0.93, "r²SCAN+rVV10": -0.89, "optB88-vdW": -0.92, "BEEF-vdW": -0.8}, "tilt_of_each_tail_degrees": [47, 46], "thickness_Å": 13.5, "gauche_bonds_within_the_cell's_tails": 0, "each_molecule's_bonds_to_the_face_Å": ["O–Ga 1.93, O–Ga 2.01", "O–Ga 1.91"], "packings_relaxed_with_the_potential": 479, "DFT's_other_packings_above_it_eV_per_molecule": [0.0, 0.12]}, {"molecules_per_nm²": 3.04, "area_per_molecule_Å²": 32.9, "molecules_in_the_cell": 1, "k_points": "3×3", "energy_of_the_equation_per_molecule_eV": {"rev-vdW-DF2": -4.29, "r²SCAN+rVV10": -4.59, "optB88-vdW": -4.82, "BEEF-vdW": -3.94}, "energy_per_area_in_rev-vdW-DF2_eV_per_nm²": -13.1, "change_of_work_function_eV": {"rev-vdW-DF2": -1.27, "r²SCAN+rVV10": -1.25, "optB88-vdW": -1.26, "BEEF-vdW": -1.17}, "tilt_of_each_tail_degrees": [57], "thickness_Å": 10.6, "gauche_bonds_within_the_cell's_tails": 0, "each_molecule's_bonds_to_the_face_Å": ["O–Ga 1.98, O–Ga 1.99"], "packings_relaxed_with_the_potential": 238, "DFT's_other_packings_above_it_eV_per_molecule": [0.01, 0.04]}, {"molecules_per_nm²": 2.43, "area_per_molecule_Å²": 41.1, "molecules_in_the_cell": 2, "k_points": "1×3", "energy_of_the_equation_per_molecule_eV": {"rev-vdW-DF2": -4.24, "r²SCAN+rVV10": -4.58, "optB88-vdW": -4.77, "BEEF-vdW": -3.85}, "energy_per_area_in_rev-vdW-DF2_eV_per_nm²": -10.3, "change_of_work_function_eV": {"rev-vdW-DF2": -1.07, "r²SCAN+rVV10": -1.05, "optB88-vdW": -1.06, "BEEF-vdW": -0.99}, "tilt_of_each_tail_degrees": [67, 66], "thickness_Å": 8.6, "gauche_bonds_within_the_cell's_tails": 0, "each_molecule's_bonds_to_the_face_Å": ["O–Ga 1.95, O–Ga 2.04", "O–Ga 1.97, O–Ga 2.00"], "packings_relaxed_with_the_potential": 479, "DFT's_other_packings_above_it_eV_per_molecule": [0.04, 0.07]}], "between_the_densities": {"molecules_per_nm²_with_the_lowest_energy_per_molecule": {"rev-vdW-DF2": 3.04, "r²SCAN+rVV10": 3.04, "optB88-vdW": 3.04, "BEEF-vdW": 3.04}, "one_density_is_within_0.05_eV_of_the_lowest_in_every_method": true, "energy_of_each_added_molecule_eV": {"from 2.43 to 3.04 per nm²": {"rev-vdW-DF2": -4.5, "r²SCAN+rVV10": -4.6, "optB88-vdW": -5.0, "BEEF-vdW": -4.3}, "from 3.04 to 4.06 per nm²": {"rev-vdW-DF2": -2.9, "r²SCAN+rVV10": -3.1, "optB88-vdW": -3.5, "BEEF-vdW": -2.5}}, "note": "An added molecule's energy is a small difference between two layers, which magnifies their errors several times."}, "structure_of_one_layer": {"molecules_per_nm²": 4.06, "cell_Å": [[-8.053, 1.516, 0.0], [-0.323, -6.063, 0.0], [0.0, 0.0, 48.0]], "atoms_Å": ["Ga -1.47 -0.62 1.25 held", "N -2.65 -5.10 1.00 held", "Ga -1.55 -3.80 1.80 held", "N -2.48 -2.09 1.88 held", "Ga -0.33 -6.04 3.78 held", "N -1.26 -4.34 3.73 held", "Ga -8.21 -1.52 4.62 held", "N -1.09 -1.32 4.65 held", "Ga -6.98 -3.78 6.51", "N -7.90 -2.06 6.49", "Ga -1.56 -3.77 7.39", "N -2.50 -2.06 7.43", "Ga -8.10 1.49 9.30", "N -1.25 -4.35 9.21", "Ga -0.25 -2.96 10.14", "N -3.88 -2.84 10.14", "Ga -7.06 -3.65 1.25 held", "N -7.91 -2.07 1.00 held", "Ga -6.81 -0.77 1.80 held", "N -7.74 0.94 1.88 held", "Ga -5.59 -3.01 3.78 held", "N -6.52 -1.31 3.73 held", "Ga -5.42 -0.00 4.62 held", "N -6.68 -4.35 4.65 held", "Ga -4.19 -2.26 6.51", "N -5.13 -0.55 6.51", "Ga -6.83 -0.75 7.44", "N -7.74 0.96 7.43", "Ga -5.59 -3.01 9.27", "N -6.53 -1.32 9.34", "Ga -5.44 0.01 10.24", "N -1.09 -1.30 10.22", "Ga -4.27 -2.13 1.25 held", "N -5.12 -0.56 1.00 held", "Ga -4.02 0.75 1.80 held", "N -5.27 -3.61 1.88 held", "Ga -2.80 -1.50 3.78 held", "N -3.73 0.21 3.73 held", "Ga -2.95 -4.55 4.62 held", "N -3.88 -2.83 4.65 held", "Ga -1.40 -0.75 6.52", "N -2.67 -5.10 6.49", "Ga -4.35 -5.31 7.44", "N -5.28 -3.59 7.44", "Ga -2.73 -1.48 9.33", "N -3.73 0.21 9.34", "Ga -2.92 -4.50 10.12", "N -6.67 -4.35 10.15", "O -0.23 -3.90 11.91", "C -1.18 -4.58 12.43", "O -2.36 -4.73 11.95", "C -0.91 -5.30 13.72", "C -2.00 -5.03 14.77", "C -2.02 -3.57 15.23", "C -3.06 -3.34 16.33", "C -3.01 -1.94 16.94", "C -4.03 -1.75 18.06", "C -3.97 -0.38 18.73", "C -5.00 -0.21 19.85", "C -4.95 1.16 20.53", "C -5.99 1.34 21.64", "C -5.94 2.72 22.28", "C -6.97 2.92 23.39", "H -0.89 -6.38 13.46", "H 0.08 -5.01 14.09", "H -2.98 -5.31 14.34", "H -1.83 -5.69 15.63", "H -2.24 -2.91 14.37", "H -1.02 -3.29 15.61", "H -2.90 -4.08 17.14", "H -4.07 -3.53 15.92", "H -2.00 -1.74 17.33", "H -3.19 -1.19 16.14", "H -3.87 -2.54 18.83", "H -5.05 -1.92 17.66", "H -4.12 0.41 17.97", "H -2.95 -0.22 19.14", "H -6.01 -0.37 19.43", "H -4.85 -1.00 20.61", "H -5.09 1.95 19.77", "H -3.94 1.32 20.95", "H -7.00 1.16 21.22", "H -5.84 0.56 22.41", "H -4.92 2.89 22.69", "H -6.08 3.49 21.50", "H -6.91 3.93 23.83", "H -6.82 2.19 24.21", "H -7.99 2.78 23.01", "O -4.59 -2.12 12.78", "C -5.30 -1.13 12.99", "O -5.54 -0.16 12.14", "C -6.03 -0.97 14.32", "C -5.81 0.35 15.05", "C -6.79 0.51 16.22", "C -6.71 1.86 16.94", "C -7.74 2.01 18.06", "C -7.74 3.40 18.71", "C -8.79 3.56 19.81", "C -8.77 4.93 20.49", "C -9.84 5.09 21.56", "C -9.79 6.44 22.28", "C -10.86 6.59 23.36", "C -10.81 7.95 24.07", "H -7.11 -1.07 14.07", "H -5.76 -1.83 14.96", "H -4.77 0.41 15.42", "H -5.93 1.19 14.34", "H -6.62 -0.30 16.95", "H -7.82 0.36 15.85", "H -6.85 2.67 16.21", "H -5.69 2.00 17.35", "H -8.75 1.80 17.66", "H -7.56 1.24 18.84", "H -7.90 4.17 17.93", "H -6.74 3.60 19.14", "H -8.65 2.77 20.57", "H -9.80 3.38 19.37", "H -7.77 5.09 20.94", "H -8.89 5.72 19.72", "H -9.74 4.28 22.31", "H -10.84 4.96 21.11", "H -8.79 6.57 22.74", "H -9.89 7.25 21.54", "H -11.86 6.46 22.91", "H -10.75 5.78 24.11", "H -11.59 8.04 24.84", "H -10.95 8.77 23.36", "H -9.83 8.10 24.56", "H -6.83 -4.05 11.12", "H -4.04 -2.56 11.14"]}, "run_times": ["rev-vdW-DF2 relaxation of a molecule in VASP, with the learned potential PET-MAD-S choosing the steps, 2 runs (41 atoms): 335 to 336 s each on 32 vCPUs (AMD EPYC).", "single points of a molecule in VASP, in rev-vdW-DF2, optB88-vdW, BEEF-vdW (41 atoms): 373 s on 32 vCPUs (AMD EPYC).", "single points of a molecule in VASP, in r²SCAN+rVV10 (41 atoms): 443 s on 32 vCPUs (AMD EPYC).", "search over packings with the learned potential PET-MAD-S and D3, 12 runs (70 to 162 atoms): 667 to 1,963 s each on 32 vCPUs (AMD EPYC, Intel Xeon).", "rev-vdW-DF2 relaxation in VASP, with the learned potential PET-MAD-S choosing the steps, 12 runs (73 to 162 atoms): 353 to 2,045 s each on 32 vCPUs (AMD EPYC, Intel Xeon).", "rev-vdW-DF2 relaxation in VASP, with the learned potential PET-MAD-S choosing the steps, 6 runs (32 to 48 atoms): 432 to 820 s each on 16 vCPUs (AMD EPYC, Intel Xeon).", "single points in VASP, in rev-vdW-DF2, optB88-vdW, BEEF-vdW, 4 runs (73 to 162 atoms): 543 to 3,141 s each on 32 vCPUs (AMD EPYC, Intel Xeon).", "single points in VASP, in r²SCAN+rVV10, 6 runs (32 to 162 atoms): 1,507 to 7,306 s each on 32 vCPUs (AMD EPYC, Intel Xeon).", "single points in VASP, in rev-vdW-DF2, with spin, 3 runs (73 to 162 atoms): 296 to 1,874 s each on 32 vCPUs (AMD EPYC).", "single points in VASP, in rev-vdW-DF2, optB88-vdW, BEEF-vdW, 2 runs (32 to 48 atoms): 788 to 1,329 s each on 16 vCPUs (AMD EPYC, Intel Xeon).", "search over packings with the learned potential PET-MAD-S and D3, 6 runs (43 to 73 atoms): 148 to 518 s each on 16 vCPUs (AMD EPYC, Intel Xeon)."]}